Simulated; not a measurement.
{"material": "Fm-3m NbN(100) on F-43m GaAs(110)", "family": "metals on semiconductors and insulators", "design": {"substrate": "GaAs", "film": "NbN", "fit": 1}, "method": "One abrupt interface between two stoichiometric slabs in vacuum, at 0 K, with the film strained to the substrate. Indices are on the axes of each space group's standard setting. Each crystal was relaxed beforehand in r²SCAN+rVV10 in VASP. The learned potential PET-MAD ranked its faces and endings, and with D3 chose the arrangement, and but for magnetic metals and some other magnets set the film's thinning and inner displacements and each slab's far face, which DFT holds as they are. r²SCAN+rVV10 in our DFT code (PAW, 480 eV, dipole correction) relaxed up to 6 Å on each side of the interface, and the same atoms of each slab alone, for up to three pairs of endings. The values are those of the pair with the highest work of separation less the cost of its two cuts, which is the potential's less what the bare slabs gain in DFT. Band edges are those of the unstrained bulk crystals in HSE06, plus any spin–orbit shift from r²SCAN in VASP, lined up by the atoms' potentials in each slab's middle, and followed to the interface along any field there.", "check_against_measurements": {"summary": "The barriers were compared with published measurements on 249 pairs, whatever face was measured and with a pair's two barriers related by its measured gap, and were 0.45 eV off for electrons and 0.53 for holes (root mean square), with the largest misses on wide gaps. Their differences between two substrates under one metal beat predicting none, though for electrons only narrowly without the gaps of over 5 eV, but those between two metals on one substrate didn't: they were 0.44 eV off against 0.38, though 70% of those measured at 0.2 eV or more had the right sign. The works were compared with those of 62 pairs, mostly from liquid drops on ceramics or glass and then raised by 28% (the median by which the solid metals' calculated surface energies exceed their liquids' measured surface tensions), and were 0.76 J/m² too high on average, most of all on nitrides, SiC and diamond, and their differences were worse than predicting none (1.04 against 0.54 J/m²). The dipole is unchecked. Where two metals' barriers were calculated to differ by 0.65 eV or more, the measured difference was typically a third of that, so a ranking of metals is the calculation's, and may not hold in real contacts. The 25 electron barriers that were calculated at 0.6 eV or less, with 1.5 eV or more for holes, were 0.5 eV too low on average. About a fifth of the library was added after this comparison: most of its magnets, ordered alloys and semimetals, every crystal of over 24 atoms, and those with Pr, Nd or a noble gas. Eleven electron barriers with those metals, seven of them Cr's, were then 0.77 eV off, or 0.43 without Cr on BN, which was 2.2 eV too low. Three more were stopped unfinished.", "properties": {"electron barrier": {"bar": "missed, with an error in a change of substrate of 0.63 eV, against a bar of 0.40 and 1.31 for predicting no change", "least_change_taken_as_resolved": "0.65 eV"}, "hole barrier": {"bar": "missed, with an error in a change of substrate of 0.80 eV, against a bar of 0.40 and 1.71 for predicting no change", "least_change_taken_as_resolved": "0.8 eV"}}, "failed": {"a barrier's change between two metals on one substrate": "an error of 0.44 eV, against a bar of 0.40 and 0.38 for predicting no change", "work of separation": "an error in a change of 1.04 J/m², against a bar of 0.45 and 0.54 for predicting no change"}}, "known_limit": "Against measurements of liquid metals on crystals with a gap, this method's works of separation did worse than predicting no change. They are those of ideal, clean faces, and can be many times the measured ones, above all on diamond, SiC and nitrides. Our DFT code often warns that a k-mesh, which is shifted off Γ, lacks the crystal's symmetry. For 107 bulk crystals with that warning, the HSE06 gaps were within 0.1 eV of VASP's. Its effect on the slabs is untested.", "warnings": ["Nothing tests how far the two crystals would react in time, or whether this interface could be grown. Other faces, endings or oxygen contents can give very different values."], "substrate": {"formula": "GaAs", "space_group": "F-43m", "lattice_lengths_A": [5.65, 5.65, 5.65], "face": "(110)", "cells_in_the_ending": 1, "outer_planes_before_relaxing": "GaAs, GaAs at 2.0 Å", "on_the_relaxed_bare_face": "each element's outermost atom lies at a depth of 0.0 Å for As and 0.7 Å for Ga", "hse06_gap_eV": 1.31, "r2scan_rvv10_gap_without_spin_orbit_coupling_eV": 1.02, "spin_orbit_coupling_included": true, "bare_ionisation_energy_eV": 5.17, "bare_electron_affinity_eV": 3.86}, "film": {"formula": "NbN", "space_group": "Fm-3m", "lattice_lengths_A": [4.404, 4.404, 4.404], "face": "(100)", "cells_in_the_ending": 1, "outer_planes_before_relaxing": "NbN, NbN at 2.2 Å", "on_the_relaxed_bare_face": "each element's outermost atom lies at a depth of 0.0 Å for N and 0.4 Å for Nb", "note": "The lattice lengths are the unstrained crystal's, and the bare levels the strained film's.", "bare_work_function_eV": 3.01}, "fit": "9 cells of NbN(100) on 4 of GaAs(110), with [01-2] along [1-1-1], in 90.3 Å² and 204 atoms; the film is strained by +4.7% and −1.2% in the plane and −0.4% along its normal", "values": {"electron_barrier_eV": 0.98, "hole_barrier_eV": 0.33, "work_of_separation_J_per_m2": 1.17, "shortest_distance_across_A": 2.65, "interface_dipole_eV": -1.83}, "standard_errors": {}, "definitions": {"electron_barrier_eV": "The substrate's conduction edge less the Fermi level.", "hole_barrier_eV": "The Fermi level less the substrate's valence edge.", "work_of_separation_J_per_m2": "The energy to part the interface into two relaxed slabs, with the film still strained.", "shortest_distance_across_A": "The shortest distance between an atom of the substrate and one of the film.", "interface_dipole_eV": "How far joining raises the film's levels against the substrate's, from where a common vacuum level puts them."}, "search": ["the learned potential PET-MAD, with D3's dispersion, relaxed 32 placings, and has a work of separation of 1.04 J/m² for this one", "GaAs ends, before relaxing and in one cell of its face, in GaAs, GaAs at 2.0 Å", "NbN ends, before relaxing and in one cell of its face, in NbN, NbN at 2.2 Å"], "other_endings": [], "bonding": "shortest distance across 2.65 Å (Nb–As, the film's atom first); contacts within 1.17 times their covalent radii and 0.7 Å of both atoms' shortest: Nb–As 5.5 per nm² at 2.65–2.95 Å, Nb–Ga 4.4 per nm² at 2.73–3.17 Å", "structure": {"cell_A": [[7.99, 5.65, 0.0], [-7.99, 5.65, 0.0], [0.0, 0.0, 50.4]], "symbols": "Ga As Ga As Ga As Ga As Ga As Ga As Ga As Ga As Ga As Ga As Ga As Ga As Ga As Ga As Ga As Ga As Ga As Ga As Ga As Ga As Ga As Ga As Ga As Ga As Ga As Ga As Ga As Ga As Ga As Ga As Ga As Ga As Ga As Ga As Ga As Ga As Ga As Ga As Ga As Ga As Ga As Ga As Ga As Ga As Ga As Ga As Ga As Ga As Nb N Nb N Nb N Nb N Nb N Nb N Nb N Nb N Nb N Nb N Nb N Nb N Nb N Nb N Nb N Nb N Nb N Nb N Nb N Nb N Nb N Nb N Nb N Nb N Nb N Nb N Nb N Nb N Nb N Nb N Nb N Nb N Nb N Nb N Nb N Nb N Nb N Nb N Nb N Nb N Nb N Nb N Nb N Nb N Nb N Nb N Nb N Nb N Nb N Nb N Nb N Nb N Nb N Nb N", "substrate_atoms": 96, "positions_from_the_learned_potential_A": [[-2.0, 8.07, 7.96], [-4.0, 6.88, 7.29], [-4.0, 5.66, 9.44], [5.99, 4.25, 9.54], [-2.0, 8.46, 11.54], [-4.0, 7.04, 11.51], [-3.99, 5.65, 13.52], [5.99, 4.24, 13.52], [-2.0, 8.47, 15.52], [-3.99, 7.06, 15.52], [-3.99, 5.65, 17.51], [5.99, 4.24, 17.51], [-2.0, 8.47, 19.51], [-3.99, 7.06, 19.51], [-3.99, 5.65, 21.51], [5.99, 4.24, 21.51], [-2.0, 8.47, 23.51], [-3.99, 7.06, 23.51], [-3.99, 5.66, 25.51], [5.99, 4.24, 25.5], [-1.96, 8.45, 27.48], [-3.99, 7.06, 27.52], [-4.02, 5.54, 29.42], [5.76, 4.07, 29.58], [1.99, 2.42, 7.96], [-0.01, 1.23, 7.29], [-0.0, 0.01, 9.44], [1.99, 4.25, 9.54], [2.0, 2.81, 11.54], [-0.0, 1.39, 11.51], [0.0, 0.0, 13.52], [2.0, 4.24, 13.52], [2.0, 2.82, 15.52], [-0.0, 1.41, 15.52], [0.0, 0.0, 17.51], [2.0, 4.24, 17.51], [2.0, 2.82, 19.51], [0.0, 1.41, 19.51], [-0.0, 0.0, 21.51], [2.0, 4.24, 21.51], [2.0, 2.82, 23.51], [-0.0, 1.41, 23.51], [0.0, 0.01, 25.52], [1.98, 4.2, 25.53], [2.01, 2.81, 27.59], [-0.01, 1.37, 27.57], [-0.06, 11.01, 29.38], [2.03, 4.34, 29.47], [1.99, 8.07, 7.96], [-0.01, 6.88, 7.29], [-0.0, 5.66, 9.44], [-6.0, 4.25, 9.54], [2.0, 8.46, 11.54], [-0.0, 7.04, 11.51], [0.0, 5.65, 13.52], [-5.99, 4.24, 13.52], [2.0, 8.47, 15.52], [-0.0, 7.06, 15.52], [-0.0, 5.65, 17.51], [2.0, 9.89, 17.51], [2.0, 8.47, 19.51], [0.0, 7.06, 19.51], [-0.0, 5.65, 21.51], [2.0, 9.89, 21.51], [2.0, 8.47, 23.51], [0.0, 7.06, 23.51], [0.0, 5.63, 25.48], [-5.99, 4.26, 25.48], [2.02, 8.43, 27.42], [0.02, 7.06, 27.44], [-0.01, 5.75, 29.48], [1.98, 9.67, 29.5], [-2.0, 2.42, 7.96], [3.99, 6.88, 7.29], [3.99, 5.66, 9.44], [-2.0, 4.25, 9.54], [-2.0, 2.81, 11.54], [3.99, 7.04, 11.51], [3.99, 5.65, 13.52], [-2.0, 4.24, 13.52], [-2.0, 2.82, 15.52], [3.99, 7.06, 15.52], [3.99, 5.65, 17.51], [-2.0, 4.24, 17.51], [-2.0, 2.82, 19.51], [3.99, 7.06, 19.51], [3.99, 5.65, 21.51], [-2.0, 4.24, 21.51], [-2.0, 2.82, 23.51], [3.99, 7.06, 23.51], [3.98, 5.62, 25.49], [-1.99, 4.23, 25.5], [-2.0, 2.81, 27.5], [4.01, 7.06, 27.42], [4.03, 5.91, 29.56], [-1.96, 4.2, 29.48], [0.27, 4.3, 42.85], [2.49, 4.62, 43.11], [2.49, 4.62, 40.93], [0.27, 4.3, 40.76], [0.27, 4.29, 38.61], [2.48, 4.61, 38.61], [2.45, 4.4, 36.45], [0.27, 4.4, 36.45], [0.44, 4.11, 34.27], [2.61, 4.63, 34.29], [2.4, 4.35, 32.12], [0.26, 4.16, 32.13], [-1.51, 1.79, 42.85], [0.71, 2.1, 43.11], [0.71, 2.1, 40.93], [-1.51, 1.79, 40.76], [-1.51, 1.78, 38.61], [0.71, 2.1, 38.61], [0.85, 2.2, 36.41], [-1.29, 1.65, 36.4], [-1.54, 1.64, 34.16], [0.68, 1.91, 34.24], [0.83, 2.01, 32.17], [-1.44, 1.63, 31.96], [4.71, 4.93, 42.85], [6.93, 5.24, 43.11], [6.93, 5.24, 40.93], [4.71, 4.93, 40.76], [4.7, 4.92, 38.61], [6.92, 5.23, 38.61], [6.85, 5.14, 36.44], [4.65, 4.71, 36.47], [4.87, 4.97, 34.3], [7.13, 5.11, 34.22], [6.9, 5.13, 32.06], [4.67, 4.85, 32.2], [-2.4, 6.19, 42.85], [-0.18, 6.5, 43.11], [-0.17, 6.5, 40.93], [-2.39, 6.18, 40.76], [-2.4, 6.18, 38.61], [-0.18, 6.49, 38.61], [-0.25, 6.57, 36.42], [-2.38, 5.97, 36.47], [-2.21, 6.28, 34.28], [-0.0, 6.34, 34.25], [-0.16, 6.56, 32.14], [-2.28, 6.18, 32.14], [-4.17, 3.68, 42.85], [-1.95, 3.99, 43.11], [-1.95, 3.99, 40.93], [-4.17, 3.67, 40.76], [-4.17, 3.67, 38.61], [-1.95, 3.98, 38.61], [-1.81, 3.77, 36.48], [-3.97, 3.47, 36.44], [-4.22, 3.63, 34.23], [-1.89, 3.92, 34.28], [-1.83, 3.69, 32.13], [-4.02, 3.59, 32.06], [2.04, 6.81, 42.85], [4.26, 7.13, 43.11], [4.27, 7.13, 40.93], [2.05, 6.81, 40.76], [2.04, 6.8, 38.61], [4.26, 7.12, 38.61], [4.51, 6.95, 36.48], [2.12, 6.76, 36.47], [2.13, 6.88, 34.21], [4.28, 7.11, 34.3], [4.27, 7.01, 32.13], [2.08, 6.73, 32.08], [2.93, 2.42, 42.85], [-2.84, 8.38, 43.11], [-2.84, 8.38, 40.93], [2.93, 2.42, 40.76], [2.93, 2.41, 38.61], [-2.84, 8.37, 38.61], [-2.6, 8.24, 36.44], [3.13, 2.23, 36.45], [2.86, 2.38, 34.22], [-2.9, 8.39, 34.24], [-2.65, 8.39, 32.12], [3.05, 2.29, 32.04], [-6.84, 5.56, 42.85], [-4.61, 5.87, 43.11], [-4.61, 5.87, 40.93], [-6.83, 5.56, 40.76], [-6.84, 5.55, 38.61], [-4.62, 5.86, 38.61], [-4.61, 5.64, 36.44], [-6.88, 5.59, 36.48], [-6.58, 5.47, 34.29], [-4.39, 5.86, 34.26], [-4.56, 5.85, 32.16], [-6.7, 5.48, 32.15], [-0.62, 8.7, 42.85], [1.6, 9.01, 43.11], [1.6, 9.01, 40.93], [-0.62, 8.69, 40.76], [-0.62, 8.69, 38.61], [1.6, 9.0, 38.61], [1.82, 9.06, 36.45], [-0.4, 8.74, 36.44], [-0.64, 8.53, 34.24], [1.54, 8.96, 34.29], [1.84, 8.97, 32.13], [-0.45, 8.62, 32.05]], "relaxed_positions_A": [[-2.0, 8.07, 7.96], [-4.0, 6.88, 7.29], [-4.0, 5.66, 9.44], [5.99, 4.25, 9.54], [-2.0, 8.46, 11.54], [-4.0, 7.04, 11.51], [-3.99, 5.65, 13.52], [5.99, 4.24, 13.52], [-2.0, 8.47, 15.52], [-3.99, 7.06, 15.52], [-3.99, 5.65, 17.51], [5.99, 4.24, 17.51], [-2.0, 8.47, 19.51], [-3.99, 7.06, 19.51], [-3.99, 5.65, 21.51], [5.99, 4.24, 21.51], [-2.0, 8.47, 23.51], [-3.99, 7.06, 23.51], [-3.98, 5.66, 25.5], [5.99, 4.25, 25.5], [-1.97, 8.47, 27.49], [-4.0, 7.08, 27.53], [-3.96, 5.4, 29.28], [5.76, 4.12, 29.6], [1.99, 2.42, 7.96], [-0.01, 1.23, 7.29], [-0.0, 0.01, 9.44], [1.99, 4.25, 9.54], [2.0, 2.81, 11.54], [-0.0, 1.39, 11.51], [0.0, 0.0, 13.52], [2.0, 4.24, 13.52], [2.0, 2.82, 15.52], [0.0, 1.41, 15.52], [0.0, 0.0, 17.51], [2.0, 4.24, 17.51], [2.0, 2.82, 19.51], [0.0, 1.41, 19.51], [0.0, 0.0, 21.51], [2.0, 4.24, 21.51], [2.0, 2.82, 23.51], [0.0, 1.41, 23.51], [0.0, 0.01, 25.51], [1.98, 4.19, 25.54], [2.01, 2.86, 27.62], [-0.01, 1.4, 27.57], [-0.08, 10.89, 29.21], [2.0, 4.41, 29.49], [1.99, 8.07, 7.96], [-0.01, 6.88, 7.29], [-0.0, 5.66, 9.44], [-6.0, 4.25, 9.54], [2.0, 8.46, 11.54], [-0.0, 7.04, 11.51], [0.0, 5.65, 13.52], [-5.99, 4.24, 13.52], [2.0, 8.47, 15.52], [0.0, 7.06, 15.52], [0.0, 5.65, 17.51], [2.0, 9.89, 17.51], [2.0, 8.47, 19.51], [0.0, 7.06, 19.51], [0.0, 5.65, 21.51], [2.0, 9.89, 21.51], [2.0, 8.47, 23.51], [0.0, 7.06, 23.51], [0.01, 5.64, 25.49], [-5.99, 4.26, 25.49], [2.01, 8.41, 27.39], [-0.0, 7.06, 27.46], [-0.04, 5.82, 29.57], [1.98, 9.67, 29.51], [-2.0, 2.42, 7.96], [3.99, 6.88, 7.29], [3.99, 5.66, 9.44], [-2.0, 4.25, 9.54], [-2.0, 2.81, 11.54], [3.99, 7.04, 11.51], [3.99, 5.65, 13.52], [-2.0, 4.24, 13.52], [-2.0, 2.82, 15.52], [3.99, 7.06, 15.52], [3.99, 5.65, 17.51], [-2.0, 4.24, 17.51], [-2.0, 2.82, 19.51], [3.99, 7.06, 19.51], [3.99, 5.65, 21.51], [-2.0, 4.24, 21.51], [-2.0, 2.82, 23.51], [3.99, 7.06, 23.51], [3.97, 5.62, 25.48], [-1.99, 4.24, 25.5], [-2.03, 2.8, 27.48], [4.0, 7.04, 27.44], [4.0, 5.94, 29.63], [-1.9, 4.18, 29.47], [0.2, 4.2, 42.89], [2.43, 4.51, 43.16], [2.43, 4.51, 40.97], [0.21, 4.2, 40.81], [0.2, 4.19, 38.65], [2.42, 4.5, 38.65], [2.28, 4.33, 36.49], [0.08, 4.35, 36.53], [0.27, 4.07, 34.38], [2.45, 4.58, 34.32], [2.36, 4.25, 32.12], [0.19, 4.17, 32.26], [-1.57, 1.69, 42.89], [0.65, 2.0, 43.16], [0.65, 2.0, 40.97], [-1.57, 1.68, 40.81], [-1.57, 1.68, 38.65], [0.65, 1.99, 38.65], [0.71, 2.15, 36.47], [-1.5, 1.8, 36.46], [-1.68, 1.58, 34.24], [0.55, 1.86, 34.31], [0.79, 2.02, 32.26], [-1.46, 1.57, 32.04], [4.64, 4.83, 42.89], [6.86, 5.14, 43.16], [6.87, 5.14, 40.97], [4.65, 4.82, 40.81], [4.64, 4.82, 38.65], [6.86, 5.13, 38.65], [6.71, 5.19, 36.51], [4.51, 4.66, 36.51], [4.74, 4.93, 34.34], [6.97, 5.06, 34.32], [6.85, 5.02, 32.19], [4.56, 4.84, 32.26], [-2.46, 6.08, 42.89], [-0.24, 6.39, 43.16], [-0.24, 6.39, 40.97], [-2.46, 6.08, 40.81], [-2.46, 6.07, 38.65], [-0.24, 6.39, 38.65], [-0.41, 6.53, 36.52], [-2.61, 6.1, 36.45], [-2.32, 6.2, 34.25], [-0.12, 6.27, 34.35], [-0.34, 6.53, 32.19], [-2.41, 6.13, 32.09], [-4.23, 3.57, 42.89], [-2.01, 3.88, 43.16], [-2.01, 3.88, 40.97], [-4.23, 3.57, 40.81], [-4.24, 3.56, 38.65], [-2.02, 3.88, 38.65], [-2.08, 4.02, 36.51], [-4.12, 3.41, 36.44], [-4.3, 3.6, 34.22], [-2.01, 3.9, 34.29], [-2.07, 3.64, 32.12], [-4.14, 3.62, 32.0], [1.98, 6.71, 42.89], [4.2, 7.02, 43.16], [4.2, 7.02, 40.97], [1.98, 6.71, 40.81], [1.98, 6.7, 38.65], [4.2, 7.01, 38.65], [4.39, 6.83, 36.52], [1.97, 6.69, 36.55], [1.98, 6.85, 34.28], [4.11, 7.06, 34.36], [4.23, 7.05, 32.16], [1.98, 6.72, 32.21], [2.87, 2.32, 42.89], [-2.9, 8.28, 43.16], [-2.9, 8.28, 40.97], [2.87, 2.31, 40.81], [2.87, 2.31, 38.65], [-2.9, 8.27, 38.65], [-2.76, 8.23, 36.48], [2.96, 2.21, 36.44], [2.78, 2.34, 34.2], [-3.03, 8.33, 34.27], [-2.69, 8.44, 32.11], [3.01, 2.28, 31.95], [-6.9, 5.45, 42.89], [-4.68, 5.77, 43.16], [-4.67, 5.77, 40.97], [-6.89, 5.45, 40.81], [-6.9, 5.44, 38.65], [-4.68, 5.76, 38.65], [-4.78, 5.6, 36.51], [-7.02, 5.54, 36.5], [-6.77, 5.36, 34.29], [-4.56, 5.82, 34.28], [-4.67, 5.91, 32.19], [-6.83, 5.47, 32.11], [-0.68, 8.59, 42.89], [1.54, 8.91, 43.16], [1.54, 8.91, 40.97], [-0.68, 8.59, 40.81], [-0.68, 8.58, 38.65], [1.53, 8.9, 38.65], [1.68, 9.02, 36.53], [-0.58, 8.73, 36.47], [-0.79, 8.46, 34.27], [1.42, 8.89, 34.35], [1.8, 8.95, 32.15], [-0.5, 8.58, 32.09]], "largest_force_eV_per_A": 0.054}, "run_times": ["structure search with the learned potential PET-MAD and D3 (204 atoms): 482 s on 16 vCPUs (AMD EPYC).", "r²SCAN+rVV10 potentials and edges of a bulk crystal in our DFT code (2 atoms): 9 s on 16 vCPUs (Intel Xeon).", "HSE06 band edges of a bulk crystal in our DFT code (2 atoms): 11 s on 16 vCPUs (Intel Xeon).", "r²SCAN+rVV10 relaxation of a slab in our DFT code, 4 runs (96 to 204 atoms): 45 to 1,495 s each on 16 vCPUs (AMD EPYC).", "r²SCAN+rVV10 single point of a slab in our DFT code (204 atoms): 351 s on 60 vCPUs (AMD EPYC).", "r²SCAN+rVV10 single point of a slab in our DFT code, 2 runs (96 to 108 atoms): 105 to 191 s each on 16 vCPUs (AMD EPYC, Intel Xeon)."]}